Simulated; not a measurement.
{"formula": "Ra2CmOsO6", "space_group": "Fm-3m", "property": "orbital make-up of the electronic states", "method": {"name": "r²SCAN, with Löwdin's projections of the states", "program": "our DFT code", "known_error": "In our tests on 61 crystals, our DFT code and VASP agreed within 0.05 eV on a centre and 1 point on a share nine times in ten, but another choice of orbitals often changes a share by 10 to 60% of itself, and typically moves a centre by 0.1 eV, or by 0.3 for an early metal's d and 0.7 for a metal's p."}, "notes": ["Our DFT code projects the states on free atoms' orbitals, made orthogonal by Löwdin's method, and our own script averages over energy, so counts and shares are approximate.", "A shell's centre is the mean energy of the middle 80% of its filled states, over all its element's atoms, and its marks are the means around their 10% and 90% points. Its count includes its share of the bonds, so a formally empty shell has one too.", "What a shell has below the lowest energy that is counted, as in the 2s bands of N, O and F, is left out, so its count can be short.", "Energies are from the valence-band top, and states are counted down to −12 eV. A shell may have gaps between its marks, so its centre is a mean and needn't be a level. Weight in a distant band can pull a mark far out, and the centre too.", "In reality the 5f states of Cm are much changed by spin–orbit coupling and by correlation, which are left out, so their figures are only a rough guide.", "The shares of the highest filled and the lowest empty state are means over any states that are degenerate with them. Those within 0.3 eV can differ, since a flatter band nearby can outweigh that state.", "The rest of the states lies in shells that aren't named, such as most elements' outer s, or in no orbital, as between the atoms. Most metals' empty p shells aren't projected on, so their neighbours' counts and shares take in part of that weight.", "The empty d shell of Ra is projected on for the shares, and not for the counts.", "The d shells of Ra and Cm are wide enough to take in part of the neighbours' states, so their weight in the filled states can be too high.", "These states are calculated without spin–orbit coupling, which would split Os 5d.", "The remaining notes are on the crystal's structure and ground state.", "Nearly all the compounds of Cm and Ra from which the hull is built are copies of like elements' compounds, so a missing competing phase is likelier than usual.", "With spin–orbit coupling a gap in r²SCAN is usually too narrow, so it needn't be nearer the real one than the gap without.", "The magnetic orders were compared without spin–orbit coupling, which is strong on Os, and can change which is lowest.", "r²SCAN can choose the wrong magnetic order, or give one to a crystal that really has none."], "caution": "The crystal's structure or ground state is in some doubt; see the notes after the results.", "values": {"filled_shells": {"Cm 6d": {"electrons_per_atom": 1.4, "centre_eV": -4.26, "lower_mark_eV": -9.1, "upper_mark_eV": -1.8}, "Cm 5f": {"electrons_per_atom": 7.2, "centre_eV": -1.57, "lower_mark_eV": -3.2, "upper_mark_eV": -0.9}, "Os 5d": {"electrons_per_atom": 5.3, "centre_eV": -4.3, "lower_mark_eV": -6.3, "upper_mark_eV": -0.3}, "O 2p": {"electrons_per_atom": 5.0, "centre_eV": -3.45, "lower_mark_eV": -5.9, "upper_mark_eV": -1.5}}, "shares_within_0.3_eV_of_the_valence_band_top_percent": {"Os 5d": 47, "O 2p": 46, "Ra 6d": 3, "Cm 5f": 1, "Cm 6d": 1, "the rest": 2}, "shares_within_0.3_eV_of_the_conduction_band_bottom_percent": {"Os 5d": 64, "Cm 6d": 16, "O 2p": 12, "Ra 6d": 5, "Cm 5f": 1, "the rest": 2}, "shares_of_the_highest_filled_state_percent": {"O 2p": 49, "Os 5d": 48, "Ra 6d": 2, "the rest": 1}, "shares_of_the_lowest_empty_state_percent": {"Os 5d": 69, "Cm 6d": 17, "O 2p": 6, "Ra 6d": 5, "the rest": 2}, "other_spins_edge_below_the_valence_band_top_eV": 0.53, "other_spins_edge_above_the_conduction_band_bottom_eV": 2.63, "top_and_bottom_have_opposite_spins": true}, "structure": {"cell": {"a": 8.564}, "sites": [["Ra", "8c", 0.25, 0.25, 0.25], ["Cm", "4a", 0, 0, 0], ["Os", "4b", 0.5, 0.5, 0.5], ["O", "24e", 0.2691, 0, 0]], "relaxed_in": "r²SCAN", "starting_structure": "a guess, made by putting other elements into another crystal's structure, with its cell estimated from like compounds, by learned potentials and a fit to DFT's volumes"}, "ground_state": {"method": "r²SCAN", "program": "our DFT code", "energy_above_hull_meV_per_atom": 0, "magnetic_order": "ferrimagnetic"}, "notes_on_the_results": {"notes": ["The remaining notes are on the crystal's structure and ground state.", "Without a U, the gap in r²SCAN of a compound with moments on an open d shell can be several times too narrow."]}, "run_times": {"this_property": ["Our DFT code, r²SCAN single point with density of states, 2 runs (10 atoms, 6×6×6 k-mesh, 11×11×11 k-mesh for the density of states, spin-polarised): 28 to 37 s each on 16 vCPUs (Intel Xeon).", "Of these, the runs added for the analysis of the shells (methods run: r²SCAN) used 9.9 vCPU-minutes.", "Of these, the runs added for the analysis of the band edges (methods run: r²SCAN) used 7.5 vCPU-minutes.", "A calculation may also rest on runs that weren't added for it."]}}